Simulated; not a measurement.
{"formula": "Sr6CuRu2O12", "space_group": "C2/m", "property": "band gap", "method": {"name": "HSE06, without phonons or spin–orbit coupling", "program": "dft", "known_error": "In our tests on 44 magnetic insulators of 3d metals, HSE06 missed the measured gap, mostly an edge of absorption, by 0.7 eV on average, and was usually too wide."}, "notes": ["The remaining notes are on the crystal's structure and ground state.", "r²SCAN can choose the wrong magnetic order, or give one to a crystal that really has none."], "caution": "The crystal's structure or ground state is in some doubt; see the notes after the results.", "structure": {"cell": {"a": 16.701, "b": 5.567, "c": 6.819, "beta": 114.04}, "sites": [["Sr", "4i", 0.113, 0, 0.709], ["Sr", "4i", 0.2083, 0, 0.2877], ["Sr", "4i", 0.4522, 0, 0.7166], ["Cu", "2a", 0, 0, 0], ["Ru", "4i", 0.3334, 0, 0.0013], ["O", "4e", 0.25, 0.25, 0], ["O", "4i", 0.0536, 0, 0.3208], ["O", "4i", 0.2791, 0, 0.6807], ["O", "4i", 0.3854, 0, 0.3205], ["O", "8j", 0.0873, 0.2601, -0.0005]], "relaxed_in": "r²SCAN", "starting_structure": "a guess, made by putting other elements into another crystal's structure, and relaxing or resizing it with learned potentials"}, "values": {"band_gap_eV": 2.48, "gap_type": null, "least_direct_gap_eV": null}, "ground_state": {"method": "r²SCAN", "program": "dft", "energy_above_hull_meV_per_atom": 0, "band_gap_eV": 0.93, "magnetic_order": "antiferromagnetic"}, "notes_on_the_results": {"notes": ["Whether the gap is direct is left open, since the calculated cell, of 42 atoms, is nearly 6 copies of a smaller one, whose bands it folds together.", "The remaining notes are on the crystal's structure and ground state.", "The ground state leaves out spin–orbit coupling, which is strong on Ru, and can change or remove the moments, and with them the order and any gap."]}, "run_times": {"this_property": ["HSE06 single point with band energies (42 atoms, 16 k-points, bands at 7 k-points, spin-polarised): 1.9 min on 32 vCPUs (AMD EPYC)."]}}